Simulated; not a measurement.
{"property": "nucleation of a metal on a surface: a small cluster, flat against heaped", "metal": "Rh", "atoms": 5, "substrate": "Ir(111)", "series": ["Rh clusters on Ir(111), by the number of atoms", "Clusters of 5 atoms on Ir(111), by the metal", "Clusters of 5 Rh atoms, by the substrate"], "slab": "The slab was cut from the bulk crystal, and its lowest 32 atoms are held. Its cell has 64 atoms.", "method": "Plane-wave PAW DFT, with a dipole correction, a 3×3 k-mesh and 0.15 eV of Gaussian smearing, from which the energies are extrapolated to none. r²SCAN+rVV10 (cutoff 570 eV) chose the structures. RPBE (420 eV) and PBEsol (420 eV) relaxed those again wherever they give a value, with no wider search. Each of these has its own lattice constant. In the DFT code each final energy had a search for lower electronic states with collinear spins, which doesn't try every magnetic order. There is no spin–orbit, zero-point or thermal term, and no vibrations were calculated. The free atom is in each method's lowest state, which needn't be the real atom's.", "search": "The learned potentials PET-MAD-S v1.6.0 and PET-OMat-S v1.0.0 (with D3) relaxed 200 random, grown and altered starts, and any that split or came within 4.3 Å of its periodic image was dropped. r²SCAN+rVV10 at 450 eV on a 2×2 k-mesh shifted off Γ began to relax 14 of their low structures, and went on with 2, of which 2 had the full settings. A potential also chose some of the relaxations' steps, but every structure here ends on DFT's own forces (at most 0.06 eV/Å, or 0.08 in the other relaxed methods).", "definitions": "A cluster is heaped if an atom sits on top of others, or stands over 1.2 Å above one and clearly further from the slab, so an upright one counts. Any other is called flat, and can be tilted, puckered or even three-dimensional. Either may be a saddle. One under which a bond of the slab has parted counts apart, as reacted. Reactions, alloying and defects weren't searched for. But for their difference, the energies are of the lower of flat and heaped, and a positive binding is a gain.", "known_errors": "This method missed our own marks against measurements. In r²SCAN+rVV10, dimers' binding on metals had a median error of 47% (0.09 eV; always guessing the measured median gives 34%), too strong in 6 of 14, with the right sign in 10 of 11 changes over 0.1 eV. Lone atoms' binding, nearly all on metals, had a median error of 26% (0.53 eV; always guessing the measured median gives 15%), too strong in 21 of 26, with the right sign in 48 of 62 changes over 0.1 eV. Whether the flat cluster of six is the lower gave the observed wetting in 50 of 59 pairs, and wrongly said 'wets' in 9 and 'does not wet' in 0, while guessing that metals alone are wetted gets 50. No nitride, silica or passivated face was among these. A search of twice the effort from another seed, on 25 random pairs of this sort, ended over 0.1 eV lower for 8 of 129 structures and as much higher for 1 (by at most 1.2 eV, or 11% of that one's binding against free atoms). It found 6 forms that the first hadn't, and missed 3. With a denser mesh (and a metal one layer thicker) or a wider sheet, the binding per atom of 12 clusters of four against free atoms moved by at most 0.09 eV (2%). Heaped less flat moved by at most 0.11 eV (10% of its mean size), but for one case whose new search missed the lowest heap, by 2.0 eV.", "doubts": ["Some of these results are doubtful; see the notes after them."], "energies_eV": {"heaped less flat, for the whole cluster (positive if flat is lower)": {"r²SCAN+rVV10": 1.08, "RPBE": 0.79, "PBEsol": 1.1}, "binding per atom, against lone adatoms": {"r²SCAN+rVV10": 0.62, "RPBE": 0.44, "PBEsol": 0.62}, "binding of the last atom, against a lone adatom": {"r²SCAN+rVV10": 0.96, "RPBE": 0.75, "PBEsol": 1.06}, "energy per atom over the bulk metal": {"r²SCAN+rVV10": 0.68, "RPBE": 0.57, "PBEsol": 0.78}, "binding per atom, against free atoms": {"r²SCAN+rVV10": 5.11, "RPBE": 4.42, "PBEsol": 5.89}, "binding against two clusters, of 3 and 2 atoms": {"r²SCAN+rVV10": 1.09, "RPBE": 0.88, "PBEsol": 1.34}}, "agreement_on_the_sign": {"heaped less flat, for the whole cluster (positive if flat is lower)": "all 3 methods agree", "binding per atom, against lone adatoms": "all 3 methods agree"}, "changes_of_form": ["The methods' values for the flat cluster are of unlike magnetic states, whose atoms' moments sum to 5.1 μB in r²SCAN+rVV10, 2.1 μB in RPBE and 0.0 μB in PBEsol."], "structures_in_r²SCAN+rVV10": {"surface_cell_ang": [[10.84, 0.0], [5.42, 9.39]], "flat": {"shape": "planar", "raised_atoms": 0, "distances_between_neighbours_ang": [2.62, 2.62, 2.62, 2.62, 2.63, 2.63, 2.65], "each_atom's_nearest_in_the_slab_ang": ["Ir 2.56, Ir 2.57, Ir 2.65", "Ir 2.61, Ir 2.64, Ir 2.64", "Ir 2.60, Ir 2.62, Ir 2.63", "Ir 2.60, Ir 2.62, Ir 2.63", "Ir 2.56, Ir 2.57, Ir 2.65"], "heights_over_the_clean_slab's_highest_atom_but_H_ang": [2.09, 2.12, 2.11, 2.11, 2.09], "largest_move_of_a_slab_atom_but_H_ang": 0.08, "bader_charge_e": 0.25, "atoms'_Hirshfeld_moments_muB": [0.9, 1.0, 1.1, 1.1, 0.9], "moment_of_the_cell_muB": 6.2, "work_function_eV": 4.46, "binding_within_the_cluster_lifted_off_and_frozen_eV": 10.8, "binding_of_that_frozen_cluster_to_the_slab_eV": 14.74, "distance_to_its_periodic_image_ang": 5.6, "atoms_from_its_middle_ang": ["Rh -2.10 -1.83 -0.01", "Rh -0.78 0.45 0.02", "Rh 0.51 -1.83 0.01", "Rh 1.84 0.47 0.01", "Rh 0.53 2.73 -0.01"], "nearest_slab_atoms_ang": ["Ir -0.84 -2.71 -2.06", "Ir 1.92 2.08 -2.06", "Ir -0.89 2.09 -2.06", "Ir -2.25 -0.27 -2.06", "Ir 0.53 -0.31 -2.10", "Ir 3.26 -0.31 -2.07", "Ir 1.90 -2.68 -2.07", "Ir -3.56 -2.65 -2.07", "Ir 0.52 4.41 -2.07"]}, "heaped": {"shape": "three-dimensional", "raised_atoms": 1, "distances_between_neighbours_ang": [2.54, 2.54, 2.55, 2.55, 2.56, 2.56, 2.62, 2.62], "each_atom's_nearest_in_the_slab_ang": ["Ir 2.53, Ir 2.64, Ir 2.71", "Ir 2.50, Ir 2.65, Ir 2.72", "Ir 2.50, Ir 2.65, Ir 2.72", "Ir 2.53, Ir 2.64, Ir 2.71", "Ir 4.15"], "heights_over_the_clean_slab's_highest_atom_but_H_ang": [2.11, 2.09, 2.09, 2.11, 3.87], "largest_move_of_a_slab_atom_but_H_ang": 0.07, "bader_charge_e": 0.34, "atoms'_Hirshfeld_moments_muB": [0.8, 0.8, 0.8, 0.8, 0.9], "moment_of_the_cell_muB": 4.6, "work_function_eV": 4.47, "binding_within_the_cluster_lifted_off_and_frozen_eV": 12.4, "binding_of_that_frozen_cluster_to_the_slab_eV": 12.06, "distance_to_its_periodic_image_ang": 7.4, "atoms_from_its_middle_ang": ["Rh 0.50 1.77 -0.34", "Rh -0.49 -1.76 -0.37", "Rh -1.77 0.45 -0.37", "Rh 1.78 -0.45 -0.34", "Rh -0.01 0.00 1.41"], "nearest_slab_atoms_ang": ["Ir -0.69 1.20 -2.50", "Ir 0.69 -1.20 -2.50", "Ir 2.04 1.18 -2.40", "Ir -2.09 -1.21 -2.40", "Ir 0.67 3.53 -2.40", "Ir 3.39 -1.19 -2.40", "Ir -3.43 1.17 -2.40", "Ir -0.70 -3.56 -2.40"]}}, "lone_adatom": {"binding_against_the_free_atom_eV": {"r²SCAN+rVV10": 4.49, "RPBE": 3.97, "PBEsol": 5.27}, "in_r²SCAN+rVV10": {"each_atom's_nearest_in_the_slab_ang": ["Ir 2.48, Ir 2.48, Ir 2.48"], "heights_over_the_clean_slab's_highest_atom_but_H_ang": [1.9], "largest_move_of_a_slab_atom_but_H_ang": 0.1, "bader_charge_e": 0.1, "atoms'_Hirshfeld_moments_muB": [0.6], "moment_of_the_cell_muB": 0.9, "work_function_eV": 4.99}}, "free_atom's_unpaired_electrons": {"r²SCAN+rVV10": 3.0, "RPBE": 3.0, "PBEsol": 3.0}, "bulk_metal_cohesive_energy_eV": {"r²SCAN+rVV10": 5.79, "RPBE": 4.99, "PBEsol": 6.68}, "clean_slab_in_r²SCAN+rVV10": {"work_function_eV": 5.57}, "other_runs": "Those of the lone adatom, the clean slab and the other references are in this pair's record of two atoms, and each smaller cluster's in its own.", "notes_on_the_results": {"doubts": ["With 4 Rh a learned potential gave a lower structure that came too near its periodic image, such as an endless chain, so a larger cell may hold a lower and longer shape."]}, "run_times": ["search for a cluster's structures on the learned potential PET-MAD-S v1.6.0 (69 atoms): 511 s on 8 vCPUs (AMD EPYC).", "search for a cluster's structures on the learned potential PET-OMat-S v1.0.0 (69 atoms): 246 s on 8 vCPUs (AMD EPYC).", "r²SCAN+rVV10 points of a first look at a cluster (first steps chosen on PET-MAD-S v1.6.0, corrected to them), in the DFT code, 9 runs (69 atoms): 168 to 701 s each on 8 vCPUs (AMD EPYC, Intel Xeon).", "r²SCAN+rVV10 points of a first look at a cluster (first steps chosen on PET-OMat-S v1.0.0, corrected to them), in the DFT code, 5 runs (69 atoms): 198 to 908 s each on 8 vCPUs (AMD EPYC, Intel Xeon).", "r²SCAN+rVV10 points that relax a cluster, with the search for lower states (first steps chosen on PET-MAD-S v1.6.0, corrected to them), in the DFT code (69 atoms): 2,375 s on 16 vCPUs (Intel Xeon).", "r²SCAN+rVV10 points that relax a cluster, with the search for lower states (first steps chosen on PET-OMat-S v1.0.0, corrected to them), in the DFT code (69 atoms): 1,960 s on 16 vCPUs (Intel Xeon).", "RPBE points that relax a cluster, with the search for lower states (first steps chosen on PET-MAD-S v1.6.0, corrected to them), in the DFT code (69 atoms): 465 s on 16 vCPUs (Intel Xeon).", "PBEsol points that relax a cluster, with the search for lower states (first steps chosen on PET-MAD-S v1.6.0, corrected to them), in the DFT code (69 atoms): 858 s on 16 vCPUs (Intel Xeon).", "r²SCAN+rVV10 single points of a cluster lifted off its slab, with the search for lower states, in the DFT code, 2 runs (5 atoms): 383 to 542 s each on 8 vCPUs (AMD EPYC).", "RPBE points that relax a cluster, with the search for lower states (first steps chosen on PET-OMat-S v1.0.0, corrected to them), in the DFT code (69 atoms): 783 s on 16 vCPUs (AMD EPYC).", "PBEsol points that relax a cluster, with the search for lower states (first steps chosen on PET-OMat-S v1.0.0, corrected to them), in the DFT code (69 atoms): 438 s on 16 vCPUs (AMD EPYC)."]}